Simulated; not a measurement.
{"what": "One Ar atom of 25 eV hits a rearranged form of amorphous Si₃N₄ with NH₂ and NH, along the normal, as an ion from a plasma would", "aimed_at": "point 2 of an evenly scattered sequence", "series": "Other records change one of the energy, the projectile, the angle, the aim and the surface.", "method": "Born–Oppenheimer dynamics on r²SCAN forces from plane-wave PAW DFT in VASP, at a cutoff of 400 eV, with the PAW files Si_GW, N_GW_new, H_GW and Ar_GW, the Γ point, Gaussian smearing of 0.08 eV and no dipole correction. Our script moved the atoms by velocity Verlet, with a varying time step. The slab was relaxed in r²SCAN, to forces of 0.04 eV/Å, and starts at rest, with no thermal or zero-point motion. The Ar arrives as a neutral atom with 25 eV far from the surface, and stands for an ion that has been neutralised on its way in. The atoms at the slab's back are on weak springs, with friction and a mass of at least 16 daltons, so that they take up the shock as a deep solid would. Atoms over 6.1 Å to the side of the first contact have a weaker friction, which takes up what would have spread sideways, unless the projectile has touched them or they're off their sites. Spin-polarised states are tried as atoms come loose. They're also tried every 70 steps while a bond is broken. If a trial's state is lower, and the atom or group that gains the moment is loose, that gets the difference back as motion, having been pulled back by too high a state. Otherwise the difference is lost. Whatever comes clear of the slab is taken out of the cell, and its energy is corrected for the rest of its way by calculating it and the slab apart. The run ends 60 fs after the last atom had 1 eV or was on its way out, or at a limit of time or steps. It goes on for up to 510 fs after the hardest collision while a halogen, or a projectile heavier than He, is driven in and most of the energy is potential, since it may then rebound. If a bond has changed, an atom other than H is over 2 Å from its place, or the slab has gained or lost an atom, it's then relaxed with its back held, which is a sudden quench.", "surface": "The slab was cut from a glass that learned NEP potentials quenched from the melt, and that r²SCAN+rVV10 relaxed to zero stress. Its lower part is held, and the cut bonds there are capped with H. The learned PET-MAD-S 1.6 annealed both the glass and the slab's top, and r²SCAN+rVV10 then chose among several forms. This is one patch of 1.2 nm² of one glass, whose sites differ from each other and from other patches'. Its top has tetrahedra that share an edge, which may be unusually reactive. All that, and any count in its name, describes the surface as it was first made. A further search with nothing added, on learned potentials and then in DFT, found a rearranged form, which is the start here. Its energy against the first, in eV a cell, is -0.89 in r²SCAN+rVV10, -1.07 in RPBE and -0.80 in rev-vdW-DF2. Back bonds broken: 3 Si–N. New ones: 2 Si–N. It has 2 more NH and 1 fewer NH₂. Pairs of tetrahedra that share an edge, which may be unusually reactive: 6, against 5 at first. A real surface needn't have this form. For this impact it was repeated sideways, to 2 times the area. The cell is Si₆₂N₉₂H₅₆, over 233 Å², and 10.2 Å thick. Here only 54 atoms count as its back, and the rest are free.", "known_errors": "This is one trajectory, and no yield or mean. The first collision changes smoothly with the aim and the energy, but what leaves and what damage stays can change wholly with a shift of a few tenths of an Å, as a real surface's vibrations would bring. The surface is undamaged, where one under a plasma is soon disordered. The electrons stay in their ground state, so an ion's neutralisation energy and any heating of the electrons are left out. Along the part of its path that lies no more than 1 Å outside the slab, Lindhard and Scharff's formula puts the projectile's loss to them at 2.2 eV (9% of its energy), which is only a rough guide for so slow an atom, and ignores the slab's gap, which should lessen it. The usual cells' sizes and frictions were tested with the learned potential NEP89 and a ZBL repulsion, on 780 impacts of Ar at 25 to 75 eV on 13 surfaces, against cells of about 800 to 1,500 atoms, which for the amorphous ones were wider but no deeper. The projectile's fate was the same in 97%, and the energy that it kept differed by a mean 0.4% of the impact's. Where either cell lost an atom off its top, both lost as many in about 70%. The counts of broken bonds differed by 28% of their mean. This sort of impact hasn't been checked against measurements.", "depths": "Depths count down from the host's top, which is the highest atom of its own elements in the slab at rest, outside any loose molecule, and are negative above that. Bonds are judged by distance.", "first_atoms_near_the_line_of_flight_in_r²SCAN": [{"atom": "N", "depth_Å": 3.13, "off_the_line_by_Å": 1.32, "bonded_to": "2 Si and 1 H", "its_shortest_bond_Å": 1.03, "Bader_charge_e": -2.04}, {"atom": "N", "depth_Å": 2.81, "off_the_line_by_Å": 1.86, "bonded_to": "3 Si", "its_shortest_bond_Å": 1.73, "Bader_charge_e": -2.31}, {"atom": "Si", "depth_Å": 3.79, "off_the_line_by_Å": 0.44, "bonded_to": "4 N", "its_shortest_bond_Å": 1.67, "Bader_charge_e": 3.09}, {"atom": "H", "depth_Å": 3.08, "off_the_line_by_Å": 1.93, "bonded_to": "1 N", "its_shortest_bond_Å": 1.01, "Bader_charge_e": 0.52}], "outcome_in_r²SCAN": "The Ar is reflected, and keeps 3.48 eV (13.9% of its energy). Nothing else leaves within 243 fs. No bond is left broken or new.", "the_trajectory_in_r²SCAN": {"fs": 243, "steps": 198, "the_projectile's_greatest_depth_Å": 2.56, "its_closest_approaches_Å": {"H": 2.01, "N": 1.9, "Si": 1.62}, "what_came_clear": [{"what": "Ar", "through": "the top", "clear_after_fs": 184, "kinetic_energy_far_away_eV": 3.48, "degrees_from_the_normal": 33, "turned_by_degrees": 147, "cost_of_the_rest_of_its_way_when_taken_out_eV": 0.02}], "greatest_kinetic_energy_of_one_of_the_slab's_atoms_eV": {"Si": {"in_the_trajectory": 3.2, "from_a_head-on_collision_of_two_free_atoms": 24.24}, "N": {"in_the_trajectory": 3.28, "from_a_head-on_collision_of_two_free_atoms": 19.22}, "H": {"in_the_trajectory": 0.76, "from_a_head-on_collision_of_two_free_atoms": 2.4}}, "where_the_energy_is_at_the_end_eV": {"the_motion_of_all_that_left": 3.48, "the_motion_of_all_that_stayed": 5.19, "potential_energy": 5.73, "taken_up_by_friction": 11.05, "lost_by_the_total's_error": -0.45}, "some_steps": {"columns": ["fs", "the projectile's depth, Å", "its kinetic energy, eV", "its nearest atom, Å", "the slab's kinetic energy, eV", "the potential energy, eV"], "rows": [[1.2, -0.95, 25.03, "H 3.04", 0.0, -0.03], [7.1, -0.3, 25.03, "H 2.95", 0.0, -0.02], [13.0, 0.35, 24.91, "H 3.00", 0.0, 0.1], [19.0, 1.0, 23.97, "N 2.52", 0.02, 1.02], [25.2, 1.64, 19.78, "N 2.05", 0.36, 4.86], [33.8, 2.34, 7.11, "Si 1.64", 4.82, 13.09], [35.3, 2.41, 5.04, "Si 1.62", 6.09, 13.9], [53.1, 2.43, 2.76, "H 2.07", 9.29, 12.94], [82.7, 1.64, 3.85, "H 2.61", 9.46, 10.05], [112.5, 0.78, 3.45, "H 2.33", 7.49, 10.65], [143.8, -0.21, 3.39, "H 2.61", 7.91, 8.45], [175.0, -1.27, 3.49, "H 3.29", 7.06, 7.41], [215.6, null, null, null, 6.17, 6.01]]}}, "the_hardest_collision": {"about": "The step with the greatest force on the projectile, before anything had left. Its potential energy counts from the slab at rest and the projectile far away, and is a single point in each method on r²SCAN's structures.", "fs": 35.3, "depth_Å": 2.41, "nearest_atom": "Si", "distance_Å": 1.62, "r²SCAN_force_eV_per_Å": 32.8, "the_projectile's_kinetic_energy_eV": 5.04, "potential_energy_eV": {"r²SCAN": 13.89, "r²SCAN+rVV10": 13.69, "PBEsol": 13.1, "RPBE": 14.51, "HSE06": 13.88}, "the_methods'_spread": "1.41 eV, which is 6% of the impact's energy"}, "starting_structure": {"about": "36 atoms at and beneath the first contact, relaxed in r²SCAN. All places are in Cartesian Å, with x and y from the aim, and z from the host's top. The line of flight crosses x = y = 0 at z = 2.73.", "cell": [[-10.136, 10.854, 0.0], [-11.321, -10.854, 0.0], [0.0, 0.0, 24.2]], "r²SCAN_gap_on_these_k-points_eV": 4.22, "atoms": ["H -2.69 -1.21 0.19", "H -3.34 0.26 -0.24", "N -3.25 -0.72 -0.50", "H -1.96 2.40 -0.88", "H -3.27 3.30 -1.33", "H 4.13 0.09 -1.36", "N -2.82 2.39 -1.43", "N 4.73 0.78 -1.81", "N -1.77 -2.48 -2.03", "H 2.77 -1.58 -2.11", "Si -2.78 -1.04 -2.12", "N 3.35 -2.32 -2.50", "Si -2.46 -3.99 -2.51", "H 1.47 -3.74 -2.60", "N 0.50 -4.01 -2.77", "N -1.84 0.29 -2.81", "Si -2.61 1.82 -3.06", "H 1.21 1.50 -3.08", "N 0.50 -1.22 -3.13", "Si -0.44 -2.62 -3.14", "N -4.23 -1.11 -3.15", "N -4.23 1.67 -3.72", "Si -0.44 0.03 -3.79", "H 1.26 -1.38 -3.80", "N 0.63 1.31 -3.88", "N -1.67 2.89 -4.13", "Si 3.72 -2.02 -4.17", "N 1.05 3.86 -4.20", "N 4.09 -0.29 -4.32", "N -1.33 -2.74 -4.62", "Si -0.06 2.66 -4.63", "N 2.39 -2.54 -5.14", "N -1.01 -0.15 -5.43", "Si -1.83 -1.62 -5.82", "N -0.17 2.46 -6.35", "Si -1.15 1.03 -6.66"]}, "run_times": ["r²SCAN relaxation in VASP (210 atoms): 3,428 s on 32 vCPUs (Intel Xeon).", "single points of a free atom or molecule in VASP, in several spin states (r²SCAN) (1 atoms): 32 s on 16 vCPUs (AMD EPYC).", "a leg of a r²SCAN trajectory in VASP, 3 runs (211 atoms): 1,893 to 7,315 s each on 32 vCPUs (AMD EPYC).", "single points in VASP (r²SCAN, r²SCAN+rVV10, PBEsol, RPBE), 2 runs (210 to 211 atoms): 425 to 538 s each on 32 vCPUs (AMD EPYC, Intel Xeon).", "single points of a free atom or molecule in VASP, in several spin states (r²SCAN, r²SCAN+rVV10, PBEsol, RPBE) (1 atoms): 54 s on 16 vCPUs (AMD EPYC).", "r²SCAN single point in VASP, with Bader's charges by critic2 (210 atoms): 296 s on 32 vCPUs (AMD EPYC).", "single points in VASP (r²SCAN, HSE06), 2 runs (210 to 211 atoms): 1,549 to 2,055 s each on 32 vCPUs (AMD EPYC).", "single points of a free atom or molecule in VASP, in several spin states (r²SCAN, HSE06) (1 atoms): 52 s on 16 vCPUs (AMD EPYC)."]}